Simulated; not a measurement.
{"series": "Adsorption of water and the alcohols, ROH, on bare α-quartz SiO₂(0001), closed by siloxane bridges, beyond DFT", "what_changes": "the group R", "about": "These values are gathered from the members' own records, and the series may have further members that aren't given here. A pair of members is compared in the methods that have both. The methods disagree on it if two put it in opposite orders, each by more than any stated margin, and it's otherwise too close to tell if one is within that margin. Signs are counted likewise. A percentage is null where the mean size is within the margin. Agreement between methods doesn't show that they're right.", "quantities": [{"quantity": "adsorption energy, in eV", "methods_and_checks": ["Plane-wave PAW DFT, with one adsorbate in a periodic slab's cell. A learned potential proposed the poses, r²SCAN+rVV10 relaxed the best, and the other functionals took its lowest structure, which they relaxed again on metals and left as it was elsewhere, so another form may be lower in them. Each value is for the lowest structure found in which the adsorbate stays whole, counted from the clean slab and the free adsorbate, and is negative for binding. A member that reacted in every start, or in effect in its lowest structure, is missing. Reactions weren't searched for and no barrier was calculated, so a member with no remark on a lower product may be only metastable too. Members can also differ in their cell, as each one's coverage shows, and unlike surfaces in their slab's thickness and in how fully they're ended. The methods beyond DFT are single points on r²SCAN+rVV10's structures. The RPA takes the whole slab and PBEsol's orbitals, and rSE adds renormalised single excitations. A CCSD(T)-corrected value is RPA+rSE's on the slab, or failing that r²SCAN+rVV10's, plus CCSD(T)'s difference from it on a capped cluster."], "members": [{"member": "H2O", "note": "0.7 per nm²; no bond to the surface; in r²SCAN+rVV10 its class is unchecked against measurements; in CCSD(T) its class is unchecked against measurements", "CCSD(T)-corrected": -0.16, "RPA+rSE": -0.18, "RPA": -0.13, "r²SCAN+rVV10": -0.2, "rev-vdW-DF2": -0.17, "RPBE-D3": -0.2, "HSE06-D3": -0.18, "ωB97M-V": -0.19}, {"member": "EtOH", "note": "0.7 per nm²; no bond to the surface; in r²SCAN+rVV10 its class is unchecked against measurements; in CCSD(T) its class is unchecked against measurements", "CCSD(T)-corrected": -0.25, "RPA+rSE": -0.27, "RPA": -0.2, "r²SCAN+rVV10": -0.31, "rev-vdW-DF2": -0.27, "RPBE-D3": -0.32, "HSE06-D3": -0.31, "ωB97M-V": -0.31}], "agreement": {"margin": 0.05, "all methods": {"on_each_member's_sign": {"agree": 2, "disagree": 0}, "on_each_pair's_order": {"agree": 1, "disagree": 0}}, "RPA+rSE against CCSD(T)-corrected": {"on_each_member's_sign": {"agree": 2, "disagree": 0}, "on_each_pair's_order": {"agree": 1, "disagree": 0}, "mean_difference": -0.02, "mean_absolute_difference_as_percent_of_the_mean_size": 9.8, "mean_absolute_difference_in_changes_between_members_as_percent_of_their_mean_size": 0.0}, "RPA against CCSD(T)-corrected": {"on_each_member's_sign": {"agree": 2, "disagree": 0}, "on_each_pair's_order": {"agree": 1, "disagree": 0}, "mean_difference": 0.04, "mean_absolute_difference_as_percent_of_the_mean_size": 19.5, "mean_absolute_difference_in_changes_between_members_as_percent_of_their_mean_size": 22.2}, "r²SCAN+rVV10 against CCSD(T)-corrected": {"on_each_member's_sign": {"agree": 2, "disagree": 0}, "on_each_pair's_order": {"agree": 1, "disagree": 0}, "mean_difference": -0.05, "mean_absolute_difference_as_percent_of_the_mean_size": 24.4, "mean_absolute_difference_in_changes_between_members_as_percent_of_their_mean_size": 22.2}, "rev-vdW-DF2 against CCSD(T)-corrected": {"on_each_member's_sign": {"agree": 2, "disagree": 0}, "on_each_pair's_order": {"agree": 1, "disagree": 0}, "mean_difference": -0.015, "mean_absolute_difference_as_percent_of_the_mean_size": 7.3, "mean_absolute_difference_in_changes_between_members_as_percent_of_their_mean_size": 11.1}, "RPBE-D3 against CCSD(T)-corrected": {"on_each_member's_sign": {"agree": 2, "disagree": 0}, "on_each_pair's_order": {"agree": 1, "disagree": 0}, "mean_difference": -0.055, "mean_absolute_difference_as_percent_of_the_mean_size": 26.8, "mean_absolute_difference_in_changes_between_members_as_percent_of_their_mean_size": 33.3}, "HSE06-D3 against CCSD(T)-corrected": {"on_each_member's_sign": {"agree": 2, "disagree": 0}, "on_each_pair's_order": {"agree": 1, "disagree": 0}, "mean_difference": -0.04, "mean_absolute_difference_as_percent_of_the_mean_size": 19.5, "mean_absolute_difference_in_changes_between_members_as_percent_of_their_mean_size": 44.4}, "ωB97M-V against CCSD(T)-corrected": {"on_each_member's_sign": {"agree": 2, "disagree": 0}, "on_each_pair's_order": {"agree": 1, "disagree": 0}, "mean_difference": -0.045, "mean_absolute_difference_as_percent_of_the_mean_size": 22.0, "mean_absolute_difference_in_changes_between_members_as_percent_of_their_mean_size": 33.3}}}]}